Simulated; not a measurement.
{"formula": "Ba4ScRu3O12", "space_group": "R-3m", "property": "magnetic ground state among collinear orders", "method": {"name": "r²SCAN", "program": "dft", "known_error": "On insulators without a U in our tests, it told rightly whether a magnet has a net moment or is an antiferromagnet in 124 of 135, missed measured ordered moments by 0.4 μB on average, and gave an order to 9 of 22 that really have none. Its competing phases and elements may have used any of our builds. Put on one zero, their energies agreed within 0.13 meV per atom in nine of ten, but about one magnetic run in fifty ended in another state."}, "notes": ["The moments are spins alone, and a site's is that within a sphere whose radius is about 0.4 of its atom's shortest bond. That holds only a third to three quarters of a 4d or 5d ion's spin.", "A label such as Ru1 counts that element's sites, in the structure's order."], "caution": "Some of these results are doubtful; see the notes after them.", "values": {"magnetic_order": "antiferromagnetic", "kind_of_order_is_decided_in_this_method": false, "net_moment_μB_per_formula_unit": 0.0, "site_moments_μB": {"Ru1": [0.65, -0.65], "Ru2": [1.28, -1.28, 1.24, -1.24], "O1": [0.09, -0.09, 0.0], "O2": [0.13, -0.13]}, "list_of_orders": [{"order": "the ground state's order (spins opposed in half of the Ru1–Ru2 pairs at 2.54 Å and 1/3 of the Ru2–Ru2 pairs at 5.62 Å)", "energy_meV_per_magnetic_atom": -44}, {"order": "spins opposed in half of the Ru1–Ru2 pairs at 2.54 Å and all of the Ru2–Ru2 pairs at 5.62 Å", "energy_meV_per_magnetic_atom": -34}, {"order": "spins opposed in 2/3 of the Ru2–Ru2 pairs at 5.62 Å (1.2 μB on only 2/3 of the Ru)", "energy_meV_per_magnetic_atom": -21}, {"order": "spins opposed in all of the Ru1–Ru2 pairs at 2.54 Å and 2/3 of the Ru2–Ru2 pairs at 5.62 Å", "energy_meV_per_magnetic_atom": -12.8}, {"order": "parallel spins (1.2 μB on only 2/3 of the Ru)", "energy_meV_per_magnetic_atom": 0}]}, "structure": {"cell": {"a": 5.81, "c": 28.569}, "sites": [["Ba", "6c", 0, 0, 0.1279], ["Ba", "6c", 0, 0, 0.2877], ["Sc", "3a", 0, 0, 0], ["Ru", "3b", 0, 0, 0.5], ["Ru", "6c", 0, 0, 0.4116], ["O", "18h", 0.1561, 0.8439, 0.4562], ["O", "18h", 0.162, 0.838, 0.6251]], "relaxed_in": "r²SCAN", "starting_structure": "a guess, made by putting other elements into another crystal's structure, and relaxing or resizing it with learned potentials"}, "ground_state": {"method": "r²SCAN", "program": "dft", "energy_above_hull_meV_per_atom": 0}, "notes_on_the_results": {"notes": ["By their coarse meshes of k-points, the list's energies can be several meV off.", "The magnetic order is undecided, since the states that were compared may fill their orbitals differently. The values are for the one that ends lowest. Spins are opposed in half of the Ru1–Ru2 pairs at 2.52 Å.", "This is the lowest state found from 17 collinear starts. The list's distances and energies, per Ru, are from rougher runs with fewer k-points, on the structure relaxed from parallel spins. With the two compared states relaxed and with the full k-points, this state lies 68 meV per Ru below parallel spins. The list leaves out further states, from −19.5 up. In the list, the states at −34, −12.8 and 0 are metals.", "The starting structure's symmetry leaves electrons in a partly filled degenerate level, which this order's lower symmetry splits. Parallel spins weren't found with it split alike, so the difference between the two isn't a coupling of spins alone.", "In its magnetic order, a distortion shifts atoms by up to 0.04 Å, which is averaged out in the structure that is given. Before that averaging, Ru1 has 6 O at 1.99 to 2.04 Å.", "Without a U, the gap in r²SCAN of a compound with moments on an open d shell can be several times too narrow.", "The ground state leaves out spin–orbit coupling, which is strong on Ru, and can change or remove the moments, and with them the order and any gap."]}}